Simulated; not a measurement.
{"formula": "Sc3Ru5Si2", "space_group": "P4/mbm", "property": "Bader charges", "method": {"name": "r²SCAN, with Bader's analysis of the density", "program": "our DFT code", "known_error": "In our tests on over 100 crystals, our DFT code's and VASP's mean charges of an element differed by 0.01 e in the median, and by about 0.3 e at most, in perchlorates, where our DFT code's match a calculation with all the electrons."}, "notes": ["Sites are numbered by element in the order of the structure's list, and are given only where an element's atoms differ by 0.05 e or more.", "A Bader charge is not an oxidation state: in a salt it's usually smaller, and in an alloy it also counts how the atoms share the space.", "Our own script averages the atoms' charges, and gives any maximum of the density on a bond between two like atoms of a non-metal or metalloid to those atoms.", "Electrons between the atoms, as in an electride, count as an atom's unless the density has a maximum there."], "values": {"mean_charges_e": {"Sc": 1.58, "Ru": -1.25, "Si": 0.75}, "charges_of_unlike_sites_e": {"Sc1": 1.46, "Sc2": 1.64, "Ru1": -1.07, "Ru2": -1.29}, "mean_basin_volumes_Å3": {"Sc": 10.3, "Ru": 20.7, "Si": 9.9}}, "structure": {"cell": {"a": 9.77, "c": 3.231}, "sites": [["Sc", "2a", 0, 0, 0], ["Sc", "4g", 0.1716, 0.6716, 0], ["Ru", "2c", 0, 0.5, 0.5], ["Ru", "8j", 0.0716, 0.2097, 0.5], ["Si", "4g", 0.3714, 0.8714, 0]], "relaxed_in": "r²SCAN", "starting_structure": "a guess, made by putting other elements into another crystal's structure, and relaxing or resizing it with learned potentials"}, "ground_state": {"method": "r²SCAN", "program": "our DFT code", "energy_above_hull_meV_per_atom": 17, "magnetic_order": "none"}, "run_times": {"this_property": ["Our DFT code, r²SCAN single point with Bader charges (20 atoms, 288 k-points): 24 s on 16 vCPUs (AMD EPYC)."]}}